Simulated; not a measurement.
{"property": "ideal tensile strength", "host": "Ti2AlN", "host_structure": "MAX-phase", "load": "tension along [0 0 0 1]", "series": ["Ideal strengths of MAX-phase Ti2AlN", "The ideal strength of MAX-phase crystals in tension along [0 0 0 1]"], "definition": "The crystal is stretched along [0 0 0 1], which is z, with its atoms and the other five stresses relaxed. The x axis is along [2 -1 -1 0]. The ideal strength is the first peak of the true stress against the engineering strain, along a path that keeps the cell's periodicity and the symmetry that the load leaves. It is an upper bound for a crystal with no defects, and real ones usually fail far below it.", "method": "r²SCAN, PBEsol and RPBE each relaxed the crystal and followed its own path, in VASP 6.6.1 (a patched build), in a cell of 8 atoms with 1,024 k-points and Methfessel–Paxton smearing of 0.2 eV. All values are from plane waves to 600 eV and the PAW datasets Ti_sv_GW, Al and N_GW_new. Stresses were corrected for the basis's Pulay stress. An optimiser of ours relaxed whatever the load's symmetry leaves free, until what was left should change the stress by about 1% or 0.02 GPa, though a point, even the peak, can be some 6% high where the crystal is about to give way. The highest point was then nudged, within that symmetry, and relaxed again more tightly. A fall of under 2% or 0.12 GPa isn't counted as a peak. The peak is the highest calculated point, so its strain can be off by half a step, and its stress can be about 2% low. The runs had no spin, and at the highest stress a start from parallel moments found no lower state. r²SCAN's path was tested near its highest stress, and further back if it was unstable there. The test took the phonons by finite displacements (Phonopy), at the 4 wavevectors of a supercell of 32 atoms with 192 k-points, and long waves in every direction from the elastic constants under that stress. It misses instabilities at other wavevectors, and any that has healed by that strain. Wavevectors are in the conventional cell's reciprocal vectors. There is no spin–orbit coupling, zero-point motion or temperature.", "known_errors": "On the cases calculated so far, the main method missed its check against published measurements, most of them taken from abstracts or at second hand: the limit in tension should be at least the strength of the best whiskers, nanowires and sheets, and was 2.4 times that at the median of 31 axes. But it was over 10% below in 5, mostly fcc metals along [1 1 0], whose measurements are themselves doubtful. Over all, the order was right in 84% of the pairs whose measurements differ by over 30%. In a sample of cases, a finer k-mesh with less smearing moved most peaks by under 1%, but several metals' by up to 7%. Where a curve pauses, the mesh can also decide whether that pause counts as the first peak, and so change the value severalfold. Single points in a second code, our DFT code, on the same structures gave most peak stresses within 2%, and all over 1 GPa within 6%. A metal's first slope is less certain than its peak. ", "peak_stress_GPa": {"r2SCAN": 30.9, "PBEsol": 29.7, "RPBE": 26.8}, "agreement": "The methods span 4.1 GPa, or 14% of their mean size.", "strain_at_the_peak_percent": {"r2SCAN": 20.0, "PBEsol": 20.0, "RPBE": 20.0}, "how_the_path_ends": {"r2SCAN, PBEsol and RPBE": "The stress passes through a smooth peak."}, "earlier_instability": "In r²SCAN no tested phonon or long wave is clearly unstable at a strain of 17.5%, where the stress is 98% of its highest.", "peak_stress_over_modulus_under_this_load_r2SCAN": 0.114, "unstrained_crystal": {"space_group": "P6_3/mmc (194)", "conventional_cell_to_which_the_indices_refer": {"r2SCAN": {"a_ang": 2.976, "c_ang": 13.617, "gamma": 120.0}, "PBEsol": {"a_ang": 2.964, "c_ang": 13.541, "gamma": 120.0}, "RPBE": {"a_ang": 3.012, "c_ang": 13.735, "gamma": 120.0}}, "modulus_under_this_load_from_the_elastic_constants_r2SCAN_GPa": 270, "the_same_from_a_parabola_through_the_path's_first_three_points_r2SCAN_GPa": 269, "structure_r2SCAN": {"cell_ang": [[2.976, 0.0, 0.0], [-1.488, 2.577, 0.0], [0.0, 0.0, 13.617]], "atoms_ang": ["Ti 0.000 1.718 7.974", "Ti 1.488 0.859 1.165", "Ti 1.488 0.859 5.643", "Ti 0.000 1.718 12.452", "Al 0.000 1.718 3.404", "Al 1.488 0.859 10.213", "N 0.000 0.000 0.000", "N 0.000 0.000 6.808"]}}, "path_r2SCAN": {"columns": ["strain_percent", "stress_GPa", "energy_meV_per_atom", "volume_change_percent", "strain_along_x_percent", "strain_along_y_percent", "the_Ti–Al_bond_that_stretches_most_ang"], "rows": ["0.0 | 0.02 | 0.0 | 0.0 | 0.0 | 0.0 | 2.822", "1.0 | 2.67 | 1.1 | 0.6 | -0.2 | -0.2 | 2.841", "2.5 | 6.53 | 6.8 | 1.4 | -0.5 | -0.5 | 2.87", "5.0 | 12.6 | 26.2 | 3.1 | -0.9 | -0.9 | 2.92", "7.5 | 18.0 | 56.9 | 4.8 | -1.2 | -1.2 | 2.975", "10.0 | 22.5 | 97.3 | 6.7 | -1.5 | -1.5 | 3.033", "12.5 | 26.0 | 145.4 | 8.7 | -1.7 | -1.7 | 3.095", "15.0 | 28.6 | 199.4 | 10.8 | -1.9 | -1.9 | 3.159", "17.5 | 30.3 | 257.4 | 12.8 | -2.0 | -2.0 | 3.227", "20.0 | 30.9 | 317.5 | 15.1 | -2.1 | -2.1 | 3.298", "22.5 | 30.6 | 377.9 | 17.3 | -2.1 | -2.1 | 3.373", "25.0 | 29.7 | 437.1 | 19.7 | -2.2 | -2.2 | 3.449"]}, "tests_of_stability_r2SCAN": {"columns": ["strain_percent", "lowest_phonon", "stiffness_of_the_softest_long_wave_GPa"], "rows": ["17.5 | 1.63 THz at Γ | 44.6"]}, "path_PBEsol_strain_percent_and_stress_GPa": "0.0 0.01; 1.0 2.55; 2.5 6.27; 5.0 12.2; 7.5 17.3; 10.0 21.6; 12.5 25.1; 15.0 27.6; 17.5 29.1; 20.0 29.7; 22.5 29.5; 25.0 28.7", "path_RPBE_strain_percent_and_stress_GPa": "0.0 -0.02; 1.0 2.33; 2.5 5.74; 5.0 11.1; 7.5 15.9; 10.0 19.7; 12.5 22.9; 15.0 25.0; 17.5 26.4; 20.0 26.8; 22.5 26.5; 25.0 25.7", "at_the_highest_stress_r2SCAN": {"space_group": "P6_3/mmc (194)", "stresses_xx_yy_zz_yz_xz_xy_GPa_tension_positive": [0.01, 0.01, 30.9, 0.0, 0.0, 0.0], "bonds_in_the_cell_with_their_lengths_unstrained_and_here_ang": ["12 Ti–Al: 2.82 to 3.30", "12 Ti–N: 2.08 to 2.10", "6 Al–Al: 2.98 to 2.91"], "structure": {"cell_ang": [[2.914, 0.0, 0.0], [-1.457, 2.524, 0.0], [0.0, 0.0, 16.34]], "atoms_ang": ["Ti 0.000 1.682 9.419", "Ti 1.457 0.841 1.249", "Ti 1.457 0.841 6.922", "Ti 0.000 1.682 15.092", "Al 0.000 1.682 4.085", "Al 1.457 0.841 12.255", "N 0.000 0.000 0.000", "N 0.000 0.000 8.170"]}}, "run_times": ["r²SCAN relaxation of the crystal, in VASP (8 atoms): 540 s on 32 vCPUs (AMD EPYC).", "r²SCAN relaxations along the path, in VASP (8 atoms): 1,315 s on 32 vCPUs (AMD EPYC).", "r²SCAN single point at the peak, and a trial of moments, in VASP (8 atoms): 607 s on 32 vCPUs (AMD EPYC).", "r²SCAN phonons and stiffness of the unstrained crystal, in VASP (32 atoms): 13,838 s on 32 vCPUs (AMD EPYC).", "r²SCAN phonons and stiffness of the strained crystal, in VASP (32 atoms): 13,164 s on 32 vCPUs (AMD EPYC).", "PBEsol relaxation of the crystal, in VASP (8 atoms): 141 s on 32 vCPUs (AMD EPYC).", "PBEsol relaxations along the path, in VASP (8 atoms): 647 s on 32 vCPUs (AMD EPYC).", "RPBE relaxation of the crystal, in VASP (8 atoms): 120 s on 32 vCPUs (AMD EPYC).", "RPBE relaxations along the path, in VASP (8 atoms): 720 s on 32 vCPUs (AMD EPYC)."]}